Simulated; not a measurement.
{"series": "Core-level shifts of the host's atoms around a guest on a site of O next to Hf on a site of Si in α-quartz SiO₂", "what_changes": "the guest and the charge, and with them at times the shape or the kind of site", "about": "These values are gathered from the members' own records, and the series may have further members that aren't given here. A pair of members is compared in the methods that have both. The methods disagree on it if two put it in opposite orders, each by more than any stated margin, and it's otherwise too close to tell if one is within that margin. Signs are counted likewise. A percentage is null where the mean size is within the margin. Agreement between methods doesn't show that they're right.", "quantities": [{"quantity": "the O 1s shift of any O that is bonded to H, or else of the defect's own O, or else of the one whose bonds it changes most, or if our count of bonds finds none, of the one within 5.5 Å that has the largest initial-state shift, against its own site in the perfect crystal (or, if it's on none, the mean of the sites), in eV", "methods_and_checks": ["Each is a ΔSCF shift in VASP, with a whole core hole, on r²SCAN's structure in a cell of 144 sites, and is positive for a higher binding energy. A small v is a vacancy. This method missed its lab check: r²SCAN's shifts of hosts' atoms were a mean 56% off those measured for the same bonds at surfaces, at interfaces and in films, mostly too large at charged defects and too small at neutral ones, and its shifts of guests were 89% off. That of Si–H in silicon had the wrong sign, and no metal's line was checked."], "members": [{"member": "F_O–Hf_Si(+1)", "note": "The O is on or near a site of its own, 1.9 Å from the nearest part of the defect, and has 1 Si at 1.62 Å and 1 Hf at 1.89 Å.", "r²SCAN": -0.05, "HSE06": -0.03, "PBEsol": 0.0}, {"member": "F_O–Hf_Si(-1)", "note": "The O is on or near a site of its own, 1.9 Å from the nearest part of the defect, and has 1 Si at 1.60 Å and 1 Hf at 1.95 Å.", "r²SCAN": -2.09, "HSE06": -2.08, "PBEsol": -2.03}], "agreement": {"margin": 0.1, "all methods": {"on_each_member's_sign": {"agree": 1, "disagree": 0, "too_close_to_tell": 1}, "on_each_pair's_order": {"agree": 1, "disagree": 0}}, "HSE06 against r²SCAN": {"on_each_member's_sign": {"agree": 1, "disagree": 0, "too_close_to_tell": 1}, "on_each_pair's_order": {"agree": 1, "disagree": 0}, "mean_difference": 0.015, "mean_absolute_difference_as_percent_of_the_mean_size": 1.4, "mean_absolute_difference_in_changes_between_members_as_percent_of_their_mean_size": 0.5}, "PBEsol against r²SCAN": {"on_each_member's_sign": {"agree": 1, "disagree": 0, "too_close_to_tell": 1}, "on_each_pair's_order": {"agree": 1, "disagree": 0}, "mean_difference": 0.055, "mean_absolute_difference_as_percent_of_the_mean_size": 5.1, "mean_absolute_difference_in_changes_between_members_as_percent_of_their_mean_size": 0.5}}}]}